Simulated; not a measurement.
{"material": "amorphous Si₇₀Ta₂₅Al₅ oxide", "family": "silicate, aluminate and oxynitride glasses", "design": {"Al": 5, "Mg": 0, "Sr": 0, "La": 0, "Y": 0, "Sc": 0, "Ta": 25, "Ti": 0, "nitrogen": 0}, "nominal_atomic_percent": {"Si": 22.58, "Ta": 8.06, "Al": 1.61, "O": 67.74}, "method": "One small cell of this glass, which a learned potential quenched from the melt. r²SCAN in the DFT code relaxed the atoms without spin, in a cell whose volume the potential had set, and HSE06 was run on the result. A gap lies between a cell's highest filled and lowest empty levels at Γ, so tail and defect states count. The formation energy is from the elements' crystals and O₂ and N₂ molecules, with no correction. The quench is many orders of magnitude faster than any real melt's, and the glass has no hydrogen or pores, so a deposited film may be denser or lighter. This composition may crystallise or unmix when it is really melted.", "check_against_measurements": "None of these values has been checked against measurements.", "atoms_in_the_cell": {"Al": 1, "O": 55, "Si": 18, "Ta": 7}, "shows_crystalline_order": false, "formation_energy_ev_per_atom": -2.925, "r2scan_gap_ev": 4.227, "hse06_gap_ev": 5.416, "relaxation": {"converged": true, "steps": 11, "energy_change_ev": -0.248, "largest_force_left_ev_per_angstrom": 0.03}, "structure_from_the_learned_potential": {"cubic_cell_side_angstrom": 10.877, "positions_angstrom": {"Al": [[5.508, 6.563, 4.313]], "O": [[10.876, 5.675, 10.859], [0.867, 6.821, 2.295], [2.027, 1.356, 2.486], [9.232, 6.418, 2.05], [4.119, 1.212, 6.601], [2.159, 7.679, 4.499], [5.707, 9.906, 6.408], [9.265, 10.831, 5.431], [9.184, 4.893, 6.373], [6.176, 7.655, 1.546], [10.281, 8.198, 0.528], [8.998, 5.266, 9.026], [8.021, 10.005, 7.662], [1.04, 1.21, 8.355], [8.132, 7.106, 7.429], [9.301, 3.748, 0.339], [0.217, 3.088, 6.479], [2.926, 2.582, 4.72], [8.405, 9.597, 2.592], [4.67, 5.112, 3.79], [4.045, 10.299, 8.408], [0.464, 3.006, 3.832], [10.598, 10.008, 7.517], [4.71, 3.774, 6.343], [4.546, 5.375, 1.267], [9.416, 1.497, 7.67], [4.455, 5.638, 8.243], [0.512, 5.695, 4.713], [1.721, 9.485, 9.103], [10.518, 10.665, 10.094], [2.82, 9.829, 3.19], [3.699, 7.617, 9.956], [2.587, 3.962, 2.523], [7.18, 6.376, 3.803], [7.657, 8.533, 5.215], [6.854, 4.736, 7.574], [2.572, 10.367, 0.625], [7.346, 2.402, 2.742], [4.698, 8.109, 4.034], [7.137, 5.084, 1.567], [8.981, 4.403, 3.668], [5.141, 9.773, 0.083], [6.038, 6.248, 10.257], [5.485, 1.88, 4.541], [7.919, 9.716, 0.17], [5.928, 0.235, 2.4], [6.922, 1.987, 10.649], [10.834, 3.464, 9.104], [3.255, 9.658, 5.799], [5.587, 6.423, 6.057], [5.707, 8.01, 8.392], [9.259, 0.99, 1.246], [0.362, 10.206, 2.104], [4.854, 2.847, 2.217], [10.455, 8.098, 4.259]], "Si": [[8.29, 5.5, 7.589], [4.178, 4.337, 2.482], [10.549, 6.739, 1.176], [0.821, 7.07, 3.899], [10.03, 4.551, 10.017], [3.307, 8.824, 4.379], [4.25, 10.491, 6.795], [5.378, 5.108, 6.99], [5.854, 1.794, 2.968], [1.993, 2.705, 3.386], [9.279, 10.852, 7.086], [8.123, 5.535, 2.842], [4.31, 2.412, 5.548], [5.977, 6.104, 0.979], [0.59, 10.559, 8.772], [4.937, 6.837, 9.219], [10.824, 2.357, 7.903], [1.943, 10.659, 2.11]], "Ta": [[6.491, 9.55, 1.335], [9.03, 9.302, 4.318], [8.11, 2.43, 0.98], [6.934, 8.576, 7.071], [10.364, 4.186, 5.021], [9.772, 10.037, 0.803], [3.427, 9.508, 10.001]]}}, "structure_relaxed_by_dft": {"cubic_cell_side_angstrom": 10.877, "positions_angstrom": {"Al": [[5.493, 6.539, 4.344]], "O": [[10.821, 5.667, 10.872], [0.855, 6.837, 2.284], [2.084, 1.329, 2.496], [9.212, 6.454, 2.09], [4.073, 1.198, 6.608], [2.152, 7.631, 4.506], [5.658, 9.859, 6.393], [9.312, 10.822, 5.4], [9.187, 4.881, 6.325], [6.161, 7.685, 1.563], [10.246, 8.208, 0.55], [9.02, 5.387, 8.96], [8.04, 10.008, 7.611], [1.021, 1.243, 8.36], [8.106, 7.098, 7.289], [9.137, 3.77, 0.197], [0.221, 3.078, 6.438], [2.945, 2.596, 4.705], [8.431, 9.626, 2.587], [4.689, 5.085, 3.794], [4.064, 10.272, 8.391], [0.499, 3.023, 3.786], [10.613, 10.029, 7.503], [4.718, 3.755, 6.368], [4.541, 5.391, 1.274], [9.419, 1.502, 7.64], [4.487, 5.631, 8.276], [0.488, 5.673, 4.683], [1.737, 9.551, 9.117], [10.501, 10.657, 10.073], [2.817, 9.795, 3.21], [3.731, 7.641, 9.927], [2.607, 3.957, 2.499], [7.179, 6.386, 3.856], [7.636, 8.615, 5.165], [6.876, 4.727, 7.564], [2.613, 10.319, 0.648], [7.362, 2.346, 2.837], [4.683, 8.086, 4.081], [7.105, 5.101, 1.62], [8.972, 4.395, 3.622], [5.16, 9.805, 0.05], [6.057, 6.261, 10.282], [5.473, 1.844, 4.572], [7.899, 9.772, 0.197], [5.887, 0.205, 2.451], [6.935, 1.763, 0.048], [10.781, 3.501, 9.059], [3.203, 9.653, 5.807], [5.558, 6.408, 6.086], [5.789, 8.007, 8.421], [9.365, 1.017, 1.287], [0.397, 10.189, 2.091], [4.885, 2.843, 2.238], [10.459, 8.096, 4.286]], "Si": [[8.3, 5.505, 7.523], [4.197, 4.327, 2.477], [10.518, 6.745, 1.179], [0.804, 7.064, 3.89], [9.97, 4.584, 9.976], [3.286, 8.796, 4.403], [4.221, 10.482, 6.771], [5.387, 5.085, 7.012], [5.856, 1.779, 3.0], [2.029, 2.699, 3.363], [9.303, 10.869, 7.052], [8.102, 5.567, 2.868], [4.306, 2.406, 5.557], [5.966, 6.123, 1.004], [0.588, 10.593, 8.76], [4.986, 6.837, 9.22], [10.818, 2.39, 7.873], [1.973, 10.636, 2.122]], "Ta": [[6.454, 9.592, 1.326], [9.045, 9.307, 4.29], [8.153, 2.413, 1.092], [6.937, 8.589, 7.036], [10.347, 4.156, 4.965], [9.787, 10.066, 0.808], [3.447, 9.509, 9.986]]}}, "run_times": ["a learned potential's quench at 7 K/ps in LAMMPS, 4 melts to a run, 4 runs (397 to 403 atoms): 2,858 to 3,637 s each on 4 vCPUs (AMD EPYC).", "a learned potential's quench of 6 small cells in LAMMPS (81 atoms): 320 s on 4 vCPUs (AMD EPYC).", "r²SCAN relaxation, 6 runs (80 to 81 atoms): 40 to 104 s each on 16 vCPUs (Intel Xeon).", "r²SCAN single point, 6 runs (80 to 81 atoms): 9 to 24 s each on 16 vCPUs (Intel Xeon).", "HSE06 single point, 6 runs (80 to 81 atoms): 24 to 30 s each on 16 vCPUs (Intel Xeon)."]}